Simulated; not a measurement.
{"formula": "BaCaAs2O7", "space_group": "P-1", "property": "elastic stiffness", "method": {"name": "r²SCAN, from the stresses under strains of about 1% with the atoms relaxed, at 0 K", "program": "dft", "known_error": "In our tests of r²SCAN on semiconductors and insulators without moments, the bulk modulus was typically 6% from the measured one (167 crystals), and the shear modulus 4%, mostly too high (57)."}, "notes": ["The constants are the independent ones, in Voigt's notation, with x along a and y in the plane of a and b.", "The first three moduli are a polycrystal's, as Hill's means of Reuss's and Voigt's bounds, and they give the sound speeds and the Debye temperature. The hydrostatic bulk modulus is a single crystal's, in the limit of zero pressure. The minimum conductivity is Cahill's estimate of what vibrations alone would carry in the same solid fully disordered, at high temperature, and isn't the crystal's.", "An elastically stable crystal can still have unstable vibrations.", "The remaining notes are on the crystal's structure and ground state.", "The gap in r²SCAN is typically 20 to 30% too narrow, by our tests."], "caution": "Some of these results are doubtful; see the notes after them.", "values": {"bulk_modulus_GPa": 60.4, "shear_modulus_GPa": 20.6, "young_modulus_GPa": 55.6, "poisson_ratio": 0.35, "elastically_stable": true, "elastic_constants_GPa": {"C11": 121, "C12": 34.4, "C13": 40.3, "C22": 121, "C23": 35.0, "C33": 92.9, "C44": 21.9, "C55": 26.9, "C66": 11.5, "C14": 0.8, "C15": -0.7, "C16": 1.1, "C24": 0.5, "C25": 7.7, "C26": 3.6, "C34": 9.5, "C35": -11.6, "C36": -1.4, "C45": 1.7, "C46": 3.6, "C56": -8.5}, "density_g_per_cm3": 4.41, "hydrostatic_bulk_modulus_GPa": 59.2, "bulk_modulus_bounds_GPa": [59.2, 61.7], "shear_modulus_bounds_GPa": [14.1, 27.1], "universal_anisotropy_index": 4.6, "bulk_over_shear_modulus": 2.93, "young_moduli_along_x_y_z_GPa": [98.8, 88.7, 53.7], "linear_compressibilities_along_x_y_z_per_TPa": [4.28, 4.28, 8.33], "longitudinal_sound_speed_km_per_s": 4.47, "transverse_sound_speed_km_per_s": 2.16, "mean_sound_speed_km_per_s": 2.43, "debye_temperature_K": 293, "minimum_lattice_thermal_conductivity_W_per_m_K": 0.8}, "structure": {"cell": {"a": 5.942, "b": 7.29, "c": 7.833, "alpha": 101.17, "beta": 90.28, "gamma": 95.83}, "sites": [["Ba", "2i", 0.22, 0.2685, 0.4336], ["Ca", "2i", 0.195, 0.1611, 0.8966], ["As", "2i", 0.2844, 0.6661, 0.8946], ["As", "2i", 0.3, 0.7704, 0.3112], ["O", "2i", 0.0824, 0.9013, 0.321], ["O", "2i", 0.0892, 0.8181, 0.8868], ["O", "2i", 0.2212, 0.4514, 0.7776], ["O", "2i", 0.2705, 0.6132, 0.1075], ["O", "2i", 0.2817, 0.6375, 0.462], ["O", "2i", 0.4499, 0.1015, 0.681], ["O", "2i", 0.4549, 0.233, 0.1254]], "relaxed_in": "r²SCAN", "starting_structure": "a guess, made by putting other elements into another crystal's structure, and relaxing or resizing it with learned potentials"}, "ground_state": {"method": "r²SCAN", "program": "dft", "energy_above_hull_meV_per_atom": 0, "magnetic_order": "none"}, "notes_on_the_results": {"notes": ["The crystal is so anisotropic that its polycrystal's shear modulus, and what follows from that, is only a rough guide."]}, "run_times": {"this_property": ["r²SCAN relaxation in a fixed cell for the elastic constants, 13 runs (22 atoms, 60 k-points): from 16 s (4 steps) to 37 s (7 steps) on 16 vCPUs (AMD EPYC), summing to 6.2 min."]}}